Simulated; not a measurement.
{"material": "amorphous Si₅₄Al₄₁La₅ oxide", "family": "silicate, aluminate and oxynitride glasses", "design": {"Al": 41, "Mg": 0, "Sr": 0, "La": 5, "Y": 0, "Sc": 0, "Ta": 0, "Ti": 0, "nitrogen": 0}, "nominal_atomic_percent": {"Si": 19.5, "Al": 14.8, "La": 1.8, "O": 63.9}, "method": "One small cell of this glass, which a learned potential quenched from the melt. r²SCAN in the DFT code relaxed the atoms without spin, in a cell whose volume the potential had set, and HSE06 was run on the result. A gap lies between a cell's highest filled and lowest empty levels at Γ, so tail and defect states count. The formation energy is from the elements' crystals and O₂ and N₂ molecules, with no correction. The quench is many orders of magnitude faster than any real melt's, and the glass has no hydrogen or pores, so a deposited film may be denser or lighter. This composition may crystallise or unmix when it is really melted.", "check_against_measurements": "None of these values has been checked against measurements.", "atoms_in_the_cell": {"Al": 12, "La": 2, "O": 51, "Si": 15}, "shows_crystalline_order": false, "formation_energy_ev_per_atom": -3.049, "r2scan_gap_ev": 3.23, "hse06_gap_ev": 5.391, "relaxation": {"converged": true, "steps": 9, "energy_change_ev": -0.11, "largest_force_left_ev_per_angstrom": 0.034}, "structure_from_the_learned_potential": {"cubic_cell_side_angstrom": 10.364, "positions_angstrom": {"Al": [[3.659, 6.393, 8.769], [1.837, 2.633, 8.572], [8.829, 3.208, 4.858], [2.142, 0.975, 3.071], [4.197, 6.555, 5.449], [6.336, 5.904, 7.646], [5.732, 6.938, 2.998], [7.156, 10.21, 7.116], [9.303, 8.073, 3.178], [5.159, 1.94, 1.938], [7.279, 8.36, 9.077], [1.141, 4.018, 3.699]], "La": [[3.933, 9.274, 1.354], [7.214, 4.814, 0.254]], "O": [[7.393, 4.082, 4.711], [5.996, 9.322, 8.191], [7.066, 9.49, 5.585], [5.466, 7.609, 4.658], [2.64, 9.512, 3.271], [10.098, 5.442, 10.236], [0.583, 0.473, 2.426], [7.587, 9.207, 0.157], [8.556, 9.786, 2.555], [1.742, 2.439, 3.862], [3.285, 4.451, 1.367], [4.944, 5.149, 4.673], [0.612, 2.493, 9.799], [9.979, 5.685, 7.58], [6.421, 5.353, 2.556], [1.321, 3.754, 7.341], [9.042, 1.79, 3.908], [0.836, 9.35, 7.714], [6.187, 8.375, 2.106], [8.456, 9.263, 7.969], [4.154, 0.1, 9.78], [0.404, 8.235, 4.044], [4.709, 5.302, 9.728], [5.416, 3.114, 0.58], [1.633, 6.496, 1.45], [1.929, 6.28, 8.8], [9.025, 3.256, 6.776], [2.36, 5.257, 3.675], [3.585, 1.192, 2.063], [4.119, 7.956, 9.426], [0.058, 4.501, 2.357], [9.838, 0.178, 9.673], [4.074, 6.851, 2.33], [6.982, 6.655, 9.162], [3.255, 3.181, 9.336], [7.133, 1.554, 7.251], [8.988, 1.741, 1.243], [8.404, 2.603, 9.322], [5.582, 2.892, 3.298], [6.193, 0.526, 1.743], [3.505, 9.448, 7.317], [7.156, 6.947, 6.542], [1.753, 10.007, 5.465], [2.085, 1.269, 7.58], [10.307, 4.293, 5.082], [6.864, 4.226, 8.027], [10.046, 7.776, 9.29], [7.928, 7.512, 4.064], [9.396, 6.942, 1.86], [2.777, 7.528, 5.163], [4.573, 6.241, 7.209]], "Si": [[1.883, 8.684, 4.481], [0.34, 6.301, 8.948], [6.054, 4.305, 3.854], [7.135, 9.61, 1.62], [4.09, 3.946, 0.05], [9.442, 0.936, 2.602], [2.059, 10.175, 7.024], [0.123, 5.834, 1.455], [4.396, 9.379, 8.654], [0.005, 4.334, 6.752], [9.949, 9.282, 8.687], [9.625, 1.736, 10.102], [6.987, 7.922, 5.288], [7.766, 2.892, 7.833], [2.873, 5.757, 2.248]]}}, "structure_relaxed_by_dft": {"cubic_cell_side_angstrom": 10.364, "positions_angstrom": {"Al": [[3.648, 6.417, 8.763], [1.81, 2.636, 8.61], [8.856, 3.214, 4.84], [2.153, 0.996, 3.078], [4.18, 6.527, 5.424], [6.327, 5.896, 7.617], [5.759, 6.941, 2.977], [7.125, 10.212, 7.089], [9.324, 8.062, 3.192], [5.16, 1.934, 1.937], [7.267, 8.36, 9.049], [1.192, 4.018, 3.726]], "La": [[3.939, 9.275, 1.363], [7.153, 4.825, 0.258]], "O": [[7.428, 4.107, 4.713], [5.978, 9.318, 8.171], [7.059, 9.493, 5.557], [5.474, 7.584, 4.639], [2.646, 9.538, 3.291], [10.132, 5.437, 10.254], [0.598, 0.501, 2.386], [7.589, 9.225, 0.122], [8.572, 9.776, 2.542], [1.76, 2.438, 3.9], [3.278, 4.423, 1.402], [4.968, 5.112, 4.702], [0.578, 2.538, 9.846], [9.95, 5.668, 7.602], [6.442, 5.343, 2.557], [1.329, 3.777, 7.373], [9.048, 1.8, 3.874], [0.84, 9.244, 7.697], [6.226, 8.353, 2.065], [8.438, 9.249, 7.927], [4.172, 0.117, 9.797], [0.425, 8.241, 4.048], [4.678, 5.311, 9.752], [5.416, 3.142, 0.585], [1.659, 6.498, 1.472], [1.908, 6.32, 8.801], [9.035, 3.236, 6.774], [2.398, 5.27, 3.705], [3.581, 1.204, 2.042], [4.112, 7.974, 9.429], [0.106, 4.512, 2.385], [9.856, 0.206, 9.575], [4.101, 6.841, 2.324], [6.945, 6.652, 9.153], [3.243, 3.163, 9.365], [7.131, 1.558, 7.225], [8.959, 1.7, 1.216], [8.385, 2.607, 9.312], [5.62, 2.881, 3.289], [6.188, 0.508, 1.73], [3.488, 9.491, 7.337], [7.159, 6.955, 6.544], [1.738, 10.03, 5.482], [1.948, 1.227, 7.667], [10.33, 4.292, 5.107], [6.877, 4.229, 8.013], [9.982, 7.769, 9.289], [7.934, 7.496, 4.056], [9.415, 6.946, 1.86], [2.785, 7.549, 5.183], [4.567, 6.236, 7.205]], "Si": [[1.898, 8.715, 4.502], [0.315, 6.306, 8.954], [6.07, 4.289, 3.862], [7.155, 9.607, 1.602], [4.067, 3.948, 0.067], [9.459, 0.933, 2.58], [2.025, 10.162, 7.053], [0.151, 5.835, 1.469], [4.383, 9.4, 8.67], [0.008, 4.331, 6.769], [9.932, 9.262, 8.639], [9.612, 1.737, 10.084], [6.981, 7.916, 5.274], [7.766, 2.888, 7.821], [2.897, 5.752, 2.266]]}}, "run_times": ["a learned potential's quench at 7 K/ps in LAMMPS, 4 melts to a run, 4 runs (399 atoms): 4,347 to 4,374 s each on 4 vCPUs (AMD EPYC).", "a learned potential's quench of 6 small cells in LAMMPS (80 atoms): 234 s on 4 vCPUs (AMD EPYC).", "r²SCAN relaxation, 6 runs (78 to 83 atoms): 23 to 53 s each on 16 vCPUs (AMD EPYC, Intel Xeon).", "r²SCAN single point, 6 runs (78 to 83 atoms): 5 to 18 s each on 16 vCPUs (AMD EPYC, Intel Xeon).", "HSE06 single point, 6 runs (78 to 83 atoms): 10 to 23 s each on 16 vCPUs (AMD EPYC, Intel Xeon)."]}